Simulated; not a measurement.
{"material": "amorphous Si₉₂Ta₈ oxynitride with 38% N", "family": "silicate, aluminate and oxynitride glasses", "design": {"Al": 0, "Mg": 0, "Sr": 0, "La": 0, "Y": 0, "Sc": 0, "Ta": 8, "Ti": 0, "nitrogen": 38}, "nominal_atomic_percent": {"Si": 33.9, "Ta": 2.95, "O": 39.16, "N": 24.0}, "method": "One small cell of this glass, which a learned potential quenched from the melt. r²SCAN in the DFT code relaxed the atoms without spin, in a cell whose volume the potential had set, and HSE06 was run on the result. A gap lies between a cell's highest filled and lowest empty levels at Γ, so tail and defect states count. The formation energy is from the elements' crystals and O₂ and N₂ molecules, with no correction. The quench is many orders of magnitude faster than any real melt's, and the glass has no hydrogen or pores, so a deposited film may be denser or lighter. This composition may crystallise, unmix or lose nitrogen when it is really melted.", "check_against_measurements": "None of these values has been checked against measurements.", "atoms_in_the_cell": {"N": 18, "O": 30, "Si": 26, "Ta": 2}, "shows_crystalline_order": false, "formation_energy_ev_per_atom": -2.088, "r2scan_gap_ev": 1.872, "hse06_gap_ev": 2.837, "relaxation": {"converged": true, "steps": 10, "energy_change_ev": -0.365, "largest_force_left_ev_per_angstrom": 0.032}, "structure_from_the_learned_potential": {"cubic_cell_side_angstrom": 9.974, "positions_angstrom": {"N": [[9.964, 9.936, 0.468], [1.135, 1.345, 3.303], [2.019, 4.26, 3.379], [6.116, 3.466, 0.995], [8.471, 0.088, 7.877], [0.063, 6.589, 3.639], [5.422, 1.426, 9.002], [7.251, 4.65, 5.322], [8.526, 4.302, 9.969], [9.661, 3.878, 3.997], [0.055, 2.47, 8.496], [1.815, 9.368, 5.535], [0.408, 2.592, 1.319], [1.646, 6.202, 5.432], [3.89, 7.156, 0.313], [3.685, 1.096, 6.656], [5.659, 1.186, 1.872], [7.751, 5.231, 2.494]], "O": [[7.827, 2.584, 7.029], [6.681, 6.184, 0.166], [6.709, 7.854, 7.841], [3.858, 4.911, 5.294], [1.635, 0.215, 8.18], [4.555, 3.348, 3.299], [1.9, 3.951, 6.834], [8.807, 6.702, 8.699], [7.255, 2.785, 3.336], [5.529, 3.86, 7.479], [8.044, 8.393, 5.611], [0.959, 4.966, 9.078], [7.567, 8.717, 0.098], [7.086, 9.92, 3.671], [3.186, 6.043, 7.786], [4.205, 5.915, 2.787], [3.526, 8.505, 7.681], [2.63, 7.862, 2.871], [8.053, 7.87, 2.777], [4.609, 0.303, 4.197], [9.729, 6.468, 1.066], [9.798, 9.271, 4.047], [6.075, 9.852, 6.367], [5.13, 8.422, 2.409], [9.935, 1.377, 5.885], [1.602, 7.877, 9.272], [5.72, 2.308, 5.567], [2.305, 0.268, 0.872], [2.789, 2.995, 9.012], [7.945, 1.558, 0.156]], "Si": [[2.689, 9.724, 7.012], [6.654, 3.476, 6.29], [1.449, 9.449, 9.63], [2.736, 5.329, 6.415], [5.043, 0.861, 5.639], [1.4, 3.561, 8.35], [5.592, 9.858, 2.951], [9.578, 5.638, 9.646], [0.805, 5.171, 4.242], [0.818, 3.042, 2.986], [5.836, 2.759, 2.559], [9.098, 1.633, 7.272], [3.152, 7.338, 8.838], [7.157, 4.802, 0.927], [8.853, 6.517, 2.438], [8.49, 9.948, 9.605], [9.245, 2.791, 0.037], [3.683, 4.655, 3.666], [7.333, 9.055, 6.939], [7.935, 4.183, 3.904], [0.974, 0.963, 1.568], [3.98, 7.331, 1.933], [7.369, 7.323, 9.21], [8.178, 8.823, 4.053], [6.2, 1.842, 0.393], [0.75, 0.532, 4.766]], "Ta": [[4.326, 2.46, 7.99], [1.456, 7.808, 4.29]]}}, "structure_relaxed_by_dft": {"cubic_cell_side_angstrom": 9.974, "positions_angstrom": {"N": [[9.952, 9.926, 0.45], [1.116, 1.347, 3.305], [2.009, 4.25, 3.398], [6.109, 3.477, 1.004], [8.464, 0.097, 7.851], [0.076, 6.558, 3.598], [5.41, 1.434, 8.953], [7.208, 4.707, 5.325], [8.518, 4.285, 9.939], [9.628, 3.869, 4.015], [0.075, 2.468, 8.469], [1.794, 9.371, 5.546], [0.39, 2.581, 1.325], [1.631, 6.173, 5.442], [3.918, 7.2, 0.336], [3.675, 1.052, 6.67], [5.659, 1.184, 1.829], [7.752, 5.19, 2.484]], "O": [[7.845, 2.607, 6.989], [6.717, 6.189, 0.141], [6.722, 7.859, 7.797], [3.861, 4.897, 5.313], [1.649, 0.2, 8.214], [4.54, 3.322, 3.32], [1.885, 3.955, 6.807], [8.821, 6.668, 8.632], [7.183, 2.77, 3.417], [5.67, 4.007, 7.665], [8.082, 8.398, 5.587], [0.966, 4.924, 9.096], [7.58, 8.699, 0.052], [7.109, 9.914, 3.64], [3.17, 6.008, 7.815], [4.223, 5.891, 2.805], [3.507, 8.46, 7.671], [2.642, 7.847, 2.938], [8.028, 7.829, 2.764], [4.672, 0.449, 4.161], [9.675, 6.461, 1.023], [9.809, 9.253, 3.994], [6.147, 9.905, 6.286], [5.127, 8.418, 2.474], [9.893, 1.379, 5.842], [1.612, 7.86, 9.298], [5.529, 2.433, 5.903], [2.285, 0.241, 0.903], [2.853, 2.987, 8.925], [7.944, 1.566, 0.118]], "Si": [[2.681, 9.706, 7.034], [6.675, 3.613, 6.4], [1.448, 9.426, 9.648], [2.742, 5.322, 6.424], [5.024, 0.895, 5.664], [1.445, 3.545, 8.333], [5.614, 9.871, 2.936], [9.572, 5.613, 9.614], [0.785, 5.153, 4.246], [0.797, 3.046, 2.997], [5.819, 2.75, 2.553], [9.091, 1.647, 7.248], [3.159, 7.319, 8.866], [7.164, 4.795, 0.907], [8.85, 6.485, 2.424], [8.488, 9.949, 9.574], [9.264, 2.787, 0.017], [3.679, 4.637, 3.678], [7.349, 9.057, 6.897], [7.887, 4.177, 3.931], [0.947, 0.946, 1.574], [3.995, 7.313, 1.962], [7.392, 7.302, 9.157], [8.185, 8.801, 4.022], [6.173, 1.875, 0.354], [0.739, 0.509, 4.76]], "Ta": [[4.424, 2.521, 7.885], [1.452, 7.768, 4.346]]}}, "run_times": ["a learned potential's quench at 7 K/ps in LAMMPS, 4 melts to a run, 4 runs (399 to 402 atoms): 3,895 to 3,968 s each on 4 vCPUs (AMD EPYC).", "a learned potential's quench of 6 small cells in LAMMPS (76 atoms): 192 s on 4 vCPUs (AMD EPYC).", "r²SCAN relaxation, 6 runs (76 to 81 atoms): 36 to 64 s each on 16 vCPUs (Intel Xeon).", "r²SCAN single point, 6 runs (76 to 81 atoms): 7 to 17 s each on 16 vCPUs (Intel Xeon).", "HSE06 single point, 6 runs (76 to 81 atoms): 17 to 34 s each on 16 vCPUs (Intel Xeon)."]}